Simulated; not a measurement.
{"material": "P4/nmm PbClF(001) on Fm-3m MgO(100)", "family": "junctions of semiconductors and insulators", "design": {"substrate": "MgO", "film": "PbClF", "fit": 1}, "method": "One abrupt interface between two stoichiometric slabs in vacuum, at 0 K, with the film strained to the substrate. Indices are on the axes of each space group's standard setting. Each crystal was relaxed beforehand in r²SCAN+rVV10 in VASP. The learned potential PET-MAD ranked its faces and endings, and with D3 chose the arrangement, and but for magnetic metals and some other magnets set the film's thinning and inner displacements and each slab's far face, which DFT holds as they are. r²SCAN+rVV10 in our DFT code (PAW, 480 eV, dipole correction) relaxed up to 6 Å on each side of the interface, and the same atoms of each slab alone, for up to three pairs of endings. The values are those of the pair with the highest work of separation less the cost of its two cuts, which is the potential's less what the bare slabs gain in DFT. Band edges are those of the unstrained bulk crystals in HSE06, plus any spin–orbit shift, lined up by the atoms' potentials in each slab's middle, and followed to the interface along any field there. The spin–orbit shifts of PbClF are HSE06's own, on that build. They're how far the whole zone's edges move, against the mean potential, when the coupling is turned on.", "check_against_measurements": {"summary": "The valence offsets were compared with published measurements on 103 pairs, whatever face was measured, and the conduction offsets on 40, many of them derived from measured gaps. They were 0.91 and 0.93 eV off (root mean square). Half of the valence offsets were within 0.38 eV, but 19 missed by over 1 eV, and the worst by 3.9 eV. Sorted afterwards, those with a face that is said to be made neutral by a partly filled plane, or with a warning of a field, did no better than predicting no change, and those with a gap of over 6 eV were about 1.2 eV off. The work and the dipole are unchecked. About a fifth of the library was added after this comparison: most of its magnets, ordered alloys and semimetals, every crystal of over 24 atoms, and those with Pr, Nd or a noble gas.", "properties": {"valence offset": {"bar": "missed, with a mean error in a change of 0.92 eV, against a bar of 0.35 and 1.76 for predicting no change", "least_change_taken_as_resolved": "0.95 eV"}, "conduction offset": {"bar": "missed, with a mean error in a change of 0.70 eV, against a bar of 0.35 and 1.42 for predicting no change", "least_change_taken_as_resolved": "0.95 eV"}}}, "known_limit": "Our DFT code often warns that a k-mesh, which is shifted off Γ, lacks the crystal's symmetry. For 107 bulk crystals with that warning, the HSE06 gaps were within 0.1 eV of VASP's. Its effect on the slabs is untested.", "warnings": ["Nothing tests how far the two crystals would react in time, or whether this interface could be grown. Other faces, endings or oxygen contents can give very different values."], "caution": "Some of these results are doubtful; see the notes after them.", "substrate": {"formula": "MgO", "space_group": "Fm-3m", "lattice_lengths_A": [4.185, 4.185, 4.185], "face": "(100)", "cells_in_the_ending": 1, "outer_planes_before_relaxing": "MgO, MgO at 2.1 Å", "on_the_relaxed_bare_face": "each element's outermost atom lies at a depth of 0.0 Å for O and 0.0 Å for Mg", "hse06_gap_eV": 6.69, "r2scan_rvv10_gap_without_spin_orbit_coupling_eV": 5.78, "spin_orbit_coupling_included": false, "bare_ionisation_energy_eV": 6.32, "bare_electron_affinity_eV": -0.37}, "film": {"formula": "PbClF", "space_group": "P4/nmm", "lattice_lengths_A": [4.088, 4.088, 7.194], "face": "(001)", "cells_in_the_ending": 1, "outer_planes_before_relaxing": "Cl, Pb at 1.0 Å, F₂ at 2.5 Å", "on_the_relaxed_bare_face": "each element's outermost atom lies at a depth of 0.0 Å for Cl, 1.0 Å for Pb and 2.5 Å for F", "note": "The lattice lengths are the unstrained crystal's, and the bare levels the strained film's.", "hse06_gap_eV": 4.19, "r2scan_rvv10_gap_without_spin_orbit_coupling_eV": 3.88, "spin_orbit_coupling_included": true, "bare_ionisation_energy_eV": 8.1, "bare_electron_affinity_eV": 3.91}, "fit": "1 cell of PbClF(001) on 2 of MgO(100), with [010] along [001], in 17.5 Å² and 54 atoms; the film is strained by +2.4% and +2.4% in the plane and −2.9% along its normal", "values": {"valence_offset_eV": -1.84, "conduction_offset_eV": -4.34, "work_of_separation_J_per_m2": 0.35, "shortest_distance_across_A": 2.83, "interface_dipole_eV": -0.06, "alignment": "staggered (type II), with the lower conduction edge in PbClF and the higher valence edge in MgO"}, "standard_errors": {}, "definitions": {"valence_offset_eV": "The film's valence edge less the substrate's.", "conduction_offset_eV": "The film's conduction edge less the substrate's.", "work_of_separation_J_per_m2": "The energy to part the interface into two relaxed slabs, with the film still strained.", "shortest_distance_across_A": "The shortest distance between an atom of the substrate and one of the film.", "interface_dipole_eV": "How far joining raises the film's levels against the substrate's, from where a common vacuum level puts them."}, "search": ["the learned potential PET-MAD, with D3's dispersion, relaxed 32 placings, and has a work of separation of 0.54 J/m² for this one", "MgO ends, before relaxing and in one cell of its face, in MgO, MgO at 2.1 Å", "PbClF ends, before relaxing and in one cell of its face, in Cl, Pb at 1.0 Å, F₂ at 2.5 Å"], "other_endings": [], "bonding": "shortest distance across 2.83 Å (Cl–Mg, the film's atom first); contacts within 1.17 times their covalent radii and 0.7 Å of both atoms' shortest: Cl–Mg 5.7 per nm² at 2.83 Å", "structure": {"cell_A": [[2.959, 2.959, 0.0], [-2.959, 2.959, 0.0], [0.0, 0.0, 51.84]], "symbols": "Mg O Mg O Mg O Mg O Mg O Mg O Mg O Mg O Mg O Mg O Mg O Mg O Mg O Mg O Mg O Mg O Mg O Mg O Cl Pb F F Pb Cl Cl Pb F F Pb Cl Cl Pb F F Pb Cl", "substrate_atoms": 36, "positions_from_the_learned_potential_A": [[2.96, 2.96, 6.64], [1.48, 1.48, 6.62], [1.48, 1.48, 8.73], [2.96, 2.96, 8.75], [2.96, 2.96, 10.82], [1.48, 1.48, 10.84], [1.48, 1.48, 12.92], [0.0, 2.96, 12.92], [0.0, 0.0, 15.01], [1.48, 1.48, 15.01], [1.48, 1.48, 17.11], [-0.0, 2.96, 17.11], [-2.96, 2.96, 19.22], [-1.48, 4.44, 19.18], [-1.48, 4.44, 21.31], [-2.95, 2.96, 21.28], [-2.95, 2.96, 23.47], [1.48, 1.49, 23.39], [-0.0, 2.96, 6.64], [1.48, 4.44, 6.62], [1.48, 4.44, 8.73], [-0.0, 2.96, 8.75], [-0.0, 2.96, 10.82], [1.48, 4.44, 10.84], [-1.48, 1.48, 12.92], [-2.96, 2.96, 12.92], [-0.0, 2.96, 15.01], [-1.48, 1.48, 15.01], [1.48, 4.44, 17.11], [2.96, 2.96, 17.11], [0.0, 2.96, 19.21], [-1.48, 1.48, 19.18], [1.48, 4.44, 21.31], [0.0, 2.96, 21.27], [0.0, 2.96, 23.34], [1.49, 4.43, 23.38], [0.43, 2.9, 45.22], [-2.56, 2.9, 44.19], [-1.06, 4.37, 42.75], [-1.05, 1.41, 42.74], [0.42, 2.9, 41.32], [-2.53, 2.89, 40.29], [0.42, 2.89, 38.18], [-2.53, 2.9, 37.17], [-1.06, 4.37, 35.74], [-1.06, 1.41, 35.74], [0.42, 2.89, 34.31], [-2.53, 2.89, 33.3], [0.42, 2.89, 31.2], [-2.5, 2.89, 30.26], [-1.06, 4.39, 28.75], [-1.06, 1.4, 28.75], [0.57, 2.88, 27.37], [-2.64, 2.91, 26.23]], "relaxed_positions_A": [[2.96, 2.96, 6.64], [1.48, 1.48, 6.62], [1.48, 1.48, 8.73], [2.96, 2.96, 8.75], [2.96, 2.96, 10.82], [1.48, 1.48, 10.84], [1.48, 1.48, 12.92], [0.0, 2.96, 12.92], [0.0, 0.0, 15.01], [1.48, 1.48, 15.01], [1.48, 1.48, 17.11], [0.0, 2.96, 17.11], [-2.96, 2.96, 19.21], [-1.48, 4.44, 19.21], [-1.47, 4.44, 21.32], [-2.95, 2.96, 21.32], [-2.95, 2.96, 23.45], [1.49, 1.48, 23.44], [-0.0, 2.96, 6.64], [1.48, 4.44, 6.62], [1.48, 4.44, 8.73], [-0.0, 2.96, 8.75], [-0.0, 2.96, 10.82], [1.48, 4.44, 10.84], [-1.48, 1.48, 12.92], [-2.96, 2.96, 12.92], [0.0, 2.96, 15.01], [-1.48, 1.48, 15.01], [1.48, 4.44, 17.11], [2.96, 2.96, 17.11], [0.0, 2.96, 19.21], [-1.48, 1.48, 19.21], [1.48, 4.44, 21.32], [0.0, 2.96, 21.3], [0.0, 2.96, 23.36], [1.49, 4.43, 23.44], [0.36, 2.91, 45.12], [-2.62, 2.91, 44.09], [-1.12, 4.38, 42.65], [-1.12, 1.42, 42.65], [0.36, 2.9, 41.22], [-2.6, 2.9, 40.19], [0.36, 2.9, 38.09], [-2.6, 2.9, 37.08], [-1.12, 4.38, 35.65], [-1.12, 1.42, 35.65], [0.36, 2.9, 34.22], [-2.6, 2.9, 33.21], [0.36, 2.9, 31.11], [-2.57, 2.89, 30.1], [-1.13, 4.4, 28.68], [-1.13, 1.4, 28.67], [0.49, 2.88, 27.23], [-2.68, 2.91, 26.27]], "largest_force_eV_per_A": 0.049}, "notes_on_the_results": {"warnings": ["The comparison with measurements had no search of the whole zone, and took every spin–orbit shift from r²SCAN, so it doesn't test how the edges of PbClF are found here."]}, "run_times": ["structure search with the learned potential PET-MAD and D3 (54 atoms): 153 s on 16 vCPUs (AMD EPYC).", "r²SCAN+rVV10 potentials and edges of a bulk crystal in our DFT code, 2 runs (2 to 6 atoms): 6 s each on 16 vCPUs (AMD EPYC, Intel Xeon).", "HSE06 band edges of a bulk crystal in our DFT code, 2 runs (2 to 6 atoms): 4 to 7 s each on 16 vCPUs (AMD EPYC).", "r²SCAN+rVV10 relaxation of a slab in our DFT code, 3 runs (18 to 54 atoms): 21 to 196 s each on 16 vCPUs (AMD EPYC, Intel Xeon).", "r²SCAN+rVV10 single point of a slab in our DFT code, 3 runs (18 to 54 atoms): 8 to 73 s each on 16 vCPUs (AMD EPYC, Intel Xeon).", "HSE06 band edges of MgO, at listed points and over the zone, in our DFT code (2 atoms): 10 s on 16 vCPUs (Intel Xeon).", "HSE06 band edges of PbClF, at listed points and over the zone, in our DFT code (6 atoms): 9 s on 16 vCPUs (AMD EPYC).", "HSE06 band edges of PbClF over the zone, without and with spin–orbit coupling, each started from r²SCAN, in our DFT code (6 atoms): 44 s on 16 vCPUs (Intel Xeon)."]}